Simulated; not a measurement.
{"material": "Pm-3m PrMg(111) on Fm-3m ZrO₂(111)", "family": "metals on semiconductors and insulators", "design": {"substrate": "ZrO2 Fm-3m", "film": "PrMg", "fit": 1}, "method": "One abrupt interface between two stoichiometric slabs in vacuum, at 0 K, with the film strained to the substrate. Indices are on the axes of each space group's standard setting. Each crystal was relaxed beforehand in r²SCAN+rVV10 in VASP. The learned potential PET-MAD ranked its faces and endings, and with D3 chose the arrangement, and but for magnetic metals and some other magnets set the film's thinning and inner displacements and each slab's far face, which DFT holds as they are. r²SCAN+rVV10 in our DFT code (PAW, 480 eV, dipole correction) relaxed up to 6 Å on each side of the interface, and the same atoms of each slab alone, for up to three pairs of endings. The values are those of the pair with the highest work of separation less the cost of its two cuts, which is the potential's less what the bare slabs gain in DFT. Band edges are those of the unstrained bulk crystals in HSE06, plus any spin–orbit shift from r²SCAN in VASP, lined up by the atoms' potentials in each slab's middle, and followed to the interface along any field there.", "check_against_measurements": {"summary": "The barriers were compared with published measurements on 249 pairs, whatever face was measured and with a pair's two barriers related by its measured gap, and were 0.45 eV off for electrons and 0.53 for holes (root mean square), with the largest misses on wide gaps. Their differences between two substrates under one metal beat predicting none, though for electrons only narrowly without the gaps of over 5 eV, but those between two metals on one substrate didn't: they were 0.44 eV off against 0.38, though 70% of those measured at 0.2 eV or more had the right sign. The works were compared with those of 62 pairs, mostly from liquid drops on ceramics or glass and then raised by 28% (the median by which the solid metals' calculated surface energies exceed their liquids' measured surface tensions), and were 0.76 J/m² too high on average, most of all on nitrides, SiC and diamond, and their differences were worse than predicting none (1.04 against 0.54 J/m²). The dipole is unchecked. Where two metals' barriers were calculated to differ by 0.65 eV or more, the measured difference was typically a third of that, so a ranking of metals is the calculation's, and may not hold in real contacts. The 25 electron barriers that were calculated at 0.6 eV or less, with 1.5 eV or more for holes, were 0.5 eV too low on average. About a fifth of the library was added after this comparison: most of its magnets, ordered alloys and semimetals, every crystal of over 24 atoms, and those with Pr, Nd or a noble gas. Eleven electron barriers with those metals, seven of them Cr's, were then 0.77 eV off, or 0.43 without Cr on BN, which was 2.2 eV too low. Three more were stopped unfinished.", "properties": {"electron barrier": {"bar": "missed, with an error in a change of substrate of 0.63 eV, against a bar of 0.40 and 1.31 for predicting no change", "least_change_taken_as_resolved": "0.65 eV"}, "hole barrier": {"bar": "missed, with an error in a change of substrate of 0.80 eV, against a bar of 0.40 and 1.71 for predicting no change", "least_change_taken_as_resolved": "0.8 eV"}}, "failed": {"a barrier's change between two metals on one substrate": "an error of 0.44 eV, against a bar of 0.40 and 0.38 for predicting no change", "work of separation": "an error in a change of 1.04 J/m², against a bar of 0.45 and 0.54 for predicting no change"}}, "known_limit": "Against measurements of liquid metals on crystals with a gap, this method's works of separation did worse than predicting no change. They are those of ideal, clean faces, and can be many times the measured ones, above all on diamond, SiC and nitrides. Our DFT code often warns that a k-mesh, which is shifted off Γ, lacks the crystal's symmetry. For 107 bulk crystals with that warning, the HSE06 gaps were within 0.1 eV of VASP's. Its effect on the slabs is untested.", "warnings": ["The 4f electrons of Pr are held in the core, as for a trivalent atom, by pslibrary's PAW files with an added f projector that was set by agreement with VASP.", "Nothing tests how far the two crystals would react in time, or whether this interface could be grown. Other faces, endings or oxygen contents can give very different values."], "substrate": {"formula": "ZrO2", "space_group": "Fm-3m", "lattice_lengths_A": [5.081, 5.081, 5.081], "face": "(111)", "cells_in_the_ending": 1, "outer_planes_before_relaxing": "O, Zr at 0.7 Å, O at 1.5 Å, O at 2.9 Å", "on_the_relaxed_bare_face": "each element's outermost atom lies at a depth of 0.0 Å for O and 0.8 Å for Zr", "hse06_gap_eV": 5.0, "r2scan_rvv10_gap_without_spin_orbit_coupling_eV": 3.89, "spin_orbit_coupling_included": true, "bare_ionisation_energy_eV": 7.88, "bare_electron_affinity_eV": 2.89}, "film": {"formula": "PrMg", "space_group": "Pm-3m", "lattice_lengths_A": [3.909, 3.909, 3.909], "face": "(111)", "cells_in_the_ending": 1, "outer_planes_before_relaxing": "Mg, Pr at 1.1 Å, Mg at 2.3 Å", "on_the_relaxed_bare_face": "each element's outermost atom lies at a depth of 0.0 Å for Mg and 1.1 Å for Pr", "note": "The lattice lengths are the unstrained crystal's, and the bare levels the strained film's.", "bare_work_function_eV": 3.5}, "fit": "3 cells of PrMg(111) on 7 of ZrO₂(111), with [11-2] along [2-31], in 78.2 Å² and 183 atoms; the film is strained by −0.7% and −0.7% in the plane and +0.4% along its normal", "values": {"electron_barrier_eV": 0.58, "hole_barrier_eV": 4.41, "work_of_separation_J_per_m2": 1.23, "shortest_distance_across_A": 2.0, "interface_dipole_eV": 0.03}, "standard_errors": {}, "definitions": {"electron_barrier_eV": "The substrate's conduction edge less the Fermi level.", "hole_barrier_eV": "The Fermi level less the substrate's valence edge.", "work_of_separation_J_per_m2": "The energy to part the interface into two relaxed slabs, with the film still strained.", "shortest_distance_across_A": "The shortest distance between an atom of the substrate and one of the film.", "interface_dipole_eV": "How far joining raises the film's levels against the substrate's, from where a common vacuum level puts them."}, "search": ["the learned potential PET-MAD, with D3's dispersion, relaxed 32 placings of 2 pairs of endings, and has a work of separation of 1.62 J/m² for this one", "ZrO₂ ends, before relaxing and in one cell of its face, in O, Zr at 0.7 Å, O at 1.5 Å, O at 2.9 Å", "PrMg ends, before relaxing and in one cell of its face, in Mg, Pr at 1.1 Å, Mg at 2.3 Å", "the potential has no spin, and was given La in place of Pr"], "other_endings": ["in the same DFT with PrMg ending in Pr, Mg at 1.1 Å, Pr at 2.3 Å, which ranks 0.35 J/m² behind: electron barrier 0.27 eV, hole barrier 4.72 eV, dipole −0.65 eV and work of separation 0.89 J/m², with a bare work function of 2.50 eV for PrMg and Pr–O nearest across (its joined cell's furthest atom, of O, moved 0.80 Å; less sure, for charge in r²SCAN's own bands)"], "bonding": "shortest distance across 2.00 Å (Mg–O, the film's atom first); contacts within 1.17 times their covalent radii and 0.7 Å of both atoms' shortest: Mg–O 3.8 per nm² at 2.00–2.02 Å, Pr–O 3.8 per nm² at 2.38–2.39 Å", "structure": {"cell_A": [[-1.796, 9.334, 0.0], [-7.185, -6.223, 0.0], [0.0, 0.0, 48.0]], "symbols": "O Zr O O Zr O O Zr O O Zr O O Zr O O Zr O O Zr O O Zr O O Zr O O Zr O O Zr O O Zr O O Zr O O Zr O O Zr O O Zr O O Zr O O Zr O O Zr O O Zr O O Zr O O Zr O O Zr O O Zr O O Zr O O Zr O O Zr O O Zr O O Zr O O Zr O O Zr O O Zr O O Zr O O Zr O O Zr O O Zr O O Zr O O Zr O O Zr O O Zr O O Zr O O Zr O O Zr O O Zr O O Zr O O Zr O O Zr O O Zr O O Zr O Pr Mg Pr Mg Pr Mg Pr Mg Pr Mg Pr Mg Pr Mg Pr Mg Pr Mg Pr Mg Pr Mg Pr Mg Pr Mg Pr Mg Pr Mg Pr Mg Pr Mg Pr Mg", "substrate_atoms": 147, "positions_from_the_learned_potential_A": [[-5.39, -1.04, 7.27], [-5.39, -3.12, 8.06], [-3.59, -2.08, 8.8], [-5.39, -3.11, 10.21], [-3.6, -2.08, 10.95], [-5.39, -1.04, 11.68], [-3.59, -2.07, 13.15], [-5.39, -1.04, 13.89], [-5.39, -3.11, 14.62], [-5.39, -1.04, 16.09], [-5.39, -3.11, 16.82], [-3.59, -2.07, 17.55], [-5.39, -3.11, 19.02], [-3.59, -2.07, 19.75], [-5.39, -1.04, 20.49], [-3.57, -2.09, 21.96], [-5.39, -1.04, 22.63], [-5.39, -3.04, 23.44], [-5.39, -1.03, 25.12], [-5.4, -3.12, 25.65], [-3.44, -2.15, 26.56], [-7.18, 2.07, 7.27], [-7.19, -0.01, 8.06], [-5.39, 1.04, 8.8], [-7.18, -0.0, 10.21], [-5.39, 1.03, 10.95], [-7.18, 2.07, 11.68], [-5.39, 1.04, 13.15], [-7.19, 2.07, 13.89], [-7.19, 0.0, 14.62], [-7.19, 2.07, 16.09], [-7.19, 0.0, 16.82], [-5.39, 1.04, 17.55], [-7.19, 0.0, 19.02], [-5.39, 1.04, 19.75], [-7.19, 2.07, 20.49], [-5.39, 1.06, 21.97], [-7.18, 2.04, 22.64], [-7.11, -0.03, 23.45], [-7.21, 2.03, 24.88], [-7.19, 0.02, 25.64], [-5.41, 1.21, 26.56], [-3.59, 2.07, 7.27], [-3.59, -0.01, 8.06], [-1.79, 1.04, 8.8], [-3.59, -0.0, 10.21], [-1.8, 1.03, 10.95], [-3.59, 2.07, 11.68], [-1.8, 1.04, 13.15], [-3.59, 2.07, 13.89], [-3.59, 0.0, 14.62], [-3.59, 2.07, 16.09], [-3.59, 0.0, 16.82], [-1.8, 1.04, 17.55], [-3.59, 0.0, 19.02], [-1.8, 1.04, 19.75], [-3.59, 2.07, 20.49], [-1.81, 1.04, 22.0], [-3.6, 2.05, 22.63], [-3.65, -0.04, 23.44], [-3.59, 2.01, 24.89], [-3.58, -0.01, 25.66], [-1.71, 1.11, 26.45], [-5.39, 5.19, 7.27], [-5.39, 3.1, 8.06], [-3.59, 4.15, 8.8], [-5.39, 3.11, 10.21], [-3.6, 4.15, 10.95], [-5.39, 5.18, 11.68], [-3.59, 4.15, 13.15], [-5.39, 5.19, 13.89], [-5.39, 3.11, 14.62], [-5.39, 5.19, 16.09], [-5.39, 3.11, 16.82], [-3.59, 4.15, 17.55], [-5.39, 3.11, 19.02], [-3.59, 4.15, 19.75], [-5.39, 5.19, 20.49], [-3.59, 4.15, 22.0], [-5.4, 5.2, 22.63], [-5.38, 3.11, 23.45], [-5.45, 5.21, 24.89], [-5.36, 3.13, 25.51], [-3.59, 4.15, 26.31], [-7.18, -4.15, 7.27], [-1.8, 9.33, 8.06], [-7.18, 4.15, 8.8], [-8.98, 3.11, 10.21], [-7.19, 4.15, 10.95], [-7.18, -4.15, 11.68], [-7.19, 4.15, 13.15], [-7.19, -4.15, 13.89], [-0.0, 0.0, 14.62], [-7.19, -4.15, 16.09], [-0.0, 0.0, 16.82], [-7.19, 4.15, 17.55], [-0.0, 0.0, 19.02], [-7.19, 4.15, 19.75], [-7.19, -4.15, 20.49], [-7.18, 4.15, 22.01], [-7.15, -4.13, 22.64], [-0.0, 0.0, 23.43], [-7.13, -4.14, 24.88], [-7.19, -6.21, 25.5], [-7.17, 4.05, 26.45], [-1.79, 5.19, 7.27], [-1.8, 3.1, 8.06], [-7.18, -2.08, 8.8], [-1.8, 3.11, 10.21], [-7.19, -2.08, 10.95], [-1.8, 5.18, 11.68], [-7.19, -2.07, 13.15], [-1.8, 5.19, 13.89], [-1.8, 3.11, 14.62], [-1.8, 5.19, 16.09], [-1.8, 3.11, 16.82], [-7.19, -2.07, 17.55], [-1.8, 3.11, 19.02], [-7.19, -2.07, 19.75], [-1.8, 5.19, 20.49], [-7.21, -2.08, 21.97], [-1.78, 5.19, 22.63], [-1.8, 3.12, 23.45], [-1.74, 5.23, 24.88], [-1.83, 3.13, 25.51], [-7.33, -2.15, 26.56], [-1.79, -1.04, 7.27], [-3.59, 6.21, 8.06], [-1.79, 7.26, 8.8], [-3.59, 6.22, 10.21], [-1.8, 7.26, 10.95], [-1.8, -1.04, 11.68], [-1.8, 7.26, 13.15], [-1.8, -1.04, 13.89], [-3.59, 6.22, 14.62], [-1.8, -1.04, 16.09], [-3.59, 6.22, 16.82], [-1.8, 7.26, 17.55], [-3.59, 6.22, 19.02], [-1.8, 7.26, 19.75], [-1.8, -1.04, 20.49], [-1.79, 7.25, 22.01], [-1.83, -1.01, 22.64], [-3.6, 6.22, 23.45], [-1.82, -0.99, 24.89], [-3.59, 6.19, 25.51], [-1.88, 7.29, 26.45], [-8.97, 3.1, 40.73], [-5.98, 2.06, 39.56], [-8.38, -0.01, 38.58], [-8.98, 3.11, 37.45], [-5.99, 2.07, 36.19], [-8.38, 0.0, 35.07], [-8.98, 3.11, 33.94], [-6.01, 1.91, 32.61], [-1.41, 6.22, 31.6], [-7.18, -6.21, 30.45], [-5.46, 1.32, 28.91], [-1.65, 7.11, 28.44], [-3.59, 4.13, 40.73], [-7.78, -3.12, 39.56], [-2.99, 1.03, 38.58], [-3.59, 4.14, 37.45], [-7.78, -3.11, 36.19], [-2.99, 1.04, 35.07], [-3.59, 4.15, 33.94], [-7.62, -3.05, 32.6], [-2.89, 1.24, 31.6], [-3.58, 4.15, 30.08], [-7.38, -2.3, 28.91], [-2.01, 0.97, 28.43], [-5.38, -1.05, 40.73], [-4.18, 7.25, 39.56], [-6.58, 5.18, 38.58], [-5.38, -1.04, 37.45], [-4.19, 7.26, 36.19], [-6.58, 5.19, 35.07], [-5.39, -1.04, 33.94], [-2.52, -1.96, 32.61], [-6.46, 5.0, 31.6], [-5.39, -1.04, 31.0], [-3.31, -2.14, 28.91], [-7.13, 4.36, 28.43]], "relaxed_positions_A": [[-5.39, -1.04, 7.27], [-5.39, -3.12, 8.06], [-3.59, -2.08, 8.8], [-5.39, -3.11, 10.21], [-3.6, -2.08, 10.95], [-5.39, -1.04, 11.68], [-3.59, -2.07, 13.15], [-5.39, -1.04, 13.89], [-5.39, -3.11, 14.62], [-5.39, -1.04, 16.09], [-5.39, -3.11, 16.82], [-3.59, -2.07, 17.55], [-5.39, -3.11, 19.02], [-3.59, -2.07, 19.75], [-5.39, -1.04, 20.49], [-3.52, -2.11, 21.91], [-5.35, -1.06, 22.65], [-5.39, -3.04, 23.23], [-5.34, -1.07, 25.13], [-5.39, -3.08, 25.94], [-3.41, -2.22, 26.58], [-7.18, 2.07, 7.27], [-7.19, -0.01, 8.06], [-5.39, 1.04, 8.8], [-7.18, -0.0, 10.21], [-5.39, 1.03, 10.95], [-7.18, 2.07, 11.68], [-5.39, 1.04, 13.15], [-7.19, 2.07, 13.89], [-7.19, 0.0, 14.62], [-7.19, 2.07, 16.09], [-7.19, 0.0, 16.82], [-5.39, 1.04, 17.55], [-7.19, 0.0, 19.02], [-5.39, 1.04, 19.75], [-7.19, 2.07, 20.49], [-5.42, 1.1, 21.92], [-7.18, 2.05, 22.67], [-7.05, -0.06, 23.46], [-7.21, 2.03, 24.82], [-7.18, 0.0, 25.57], [-5.51, 1.2, 26.58], [-3.59, 2.07, 7.27], [-3.59, -0.01, 8.06], [-1.79, 1.04, 8.8], [-3.59, -0.0, 10.21], [-1.8, 1.03, 10.95], [-3.59, 2.07, 11.68], [-1.8, 1.04, 13.15], [-3.59, 2.07, 13.89], [-3.59, 0.0, 14.62], [-3.59, 2.07, 16.09], [-3.59, 0.0, 16.82], [-1.8, 1.04, 17.55], [-3.59, 0.0, 19.02], [-1.8, 1.04, 19.75], [-3.59, 2.07, 20.49], [-1.78, 1.05, 21.96], [-3.6, 2.02, 22.69], [-3.65, -0.04, 23.27], [-3.61, 1.9, 24.93], [-3.62, -0.04, 25.93], [-1.64, 1.16, 26.48], [-5.39, 5.19, 7.27], [-5.39, 3.1, 8.06], [-3.59, 4.15, 8.8], [-5.39, 3.11, 10.21], [-3.6, 4.15, 10.95], [-5.39, 5.18, 11.68], [-3.59, 4.15, 13.15], [-5.39, 5.19, 13.89], [-5.39, 3.11, 14.62], [-5.39, 5.19, 16.09], [-5.39, 3.11, 16.82], [-3.59, 4.15, 17.55], [-5.39, 3.11, 19.02], [-3.59, 4.15, 19.75], [-5.39, 5.19, 20.49], [-3.56, 4.16, 21.96], [-5.43, 5.22, 22.7], [-5.33, 3.12, 23.46], [-5.54, 5.23, 24.88], [-5.38, 3.12, 25.53], [-3.6, 4.15, 26.2], [-7.18, -4.15, 7.27], [-1.8, 9.33, 8.06], [-7.18, 4.15, 8.8], [-8.98, 3.11, 10.21], [-7.19, 4.15, 10.95], [-7.18, -4.15, 11.68], [-7.19, 4.15, 13.15], [-7.19, -4.15, 13.89], [0.0, 0.0, 14.62], [-7.19, -4.15, 16.09], [0.0, 0.0, 16.82], [-7.19, 4.15, 17.55], [0.0, 0.0, 19.02], [-7.19, 4.15, 19.75], [-7.19, -4.15, 20.49], [-7.18, 4.1, 21.99], [-7.14, -4.12, 22.7], [-0.04, 0.02, 23.46], [-7.04, -4.09, 24.89], [-7.18, -6.19, 25.54], [-7.17, 3.97, 26.5], [-1.79, 5.19, 7.27], [-1.8, 3.1, 8.06], [-7.18, -2.08, 8.8], [-1.8, 3.11, 10.21], [-7.19, -2.08, 10.95], [-1.8, 5.18, 11.68], [-7.19, -2.07, 13.15], [-1.8, 5.19, 13.89], [-1.8, 3.11, 14.62], [-1.8, 5.19, 16.09], [-1.8, 3.11, 16.82], [-7.19, -2.07, 17.55], [-1.8, 3.11, 19.02], [-7.19, -2.07, 19.75], [-1.8, 5.19, 20.49], [-7.28, -2.07, 21.94], [-1.81, 5.17, 22.66], [-1.82, 3.07, 23.49], [-1.73, 5.24, 24.83], [-1.84, 3.11, 25.56], [-7.39, -2.09, 26.57], [-1.79, -1.04, 7.27], [-3.59, 6.21, 8.06], [-1.79, 7.26, 8.8], [-3.59, 6.22, 10.21], [-1.8, 7.26, 10.95], [-1.8, -1.04, 11.68], [-1.8, 7.26, 13.15], [-1.8, -1.04, 13.89], [-3.59, 6.22, 14.62], [-1.8, -1.04, 16.09], [-3.59, 6.22, 16.82], [-1.8, 7.26, 17.55], [-3.59, 6.22, 19.02], [-1.8, 7.26, 19.75], [-1.8, -1.04, 20.49], [-1.77, 7.23, 22.01], [-1.85, -0.99, 22.71], [-3.63, 6.23, 23.48], [-1.87, -0.96, 24.92], [-3.61, 6.2, 25.54], [-1.8, 7.27, 26.44], [-8.92, 3.14, 40.72], [-5.93, 2.1, 39.54], [-8.33, 0.03, 38.56], [-8.92, 3.15, 37.43], [-5.93, 2.11, 36.17], [-8.33, 0.04, 35.05], [-8.93, 3.15, 33.92], [-5.99, 1.93, 32.62], [-1.39, 6.25, 31.58], [-7.16, -6.16, 30.51], [-5.43, 1.31, 28.96], [-1.74, 7.13, 28.44], [-3.53, 4.18, 40.72], [-7.72, -3.08, 39.54], [-2.94, 1.07, 38.56], [-3.53, 4.19, 37.43], [-7.73, -3.07, 36.17], [-2.94, 1.08, 35.05], [-3.54, 4.19, 33.92], [-7.56, -3.03, 32.61], [-2.85, 1.31, 31.65], [-3.54, 4.15, 29.9], [-7.31, -2.39, 28.94], [-2.01, 0.97, 28.45], [-5.33, -1.01, 40.72], [-4.13, 7.29, 39.54], [-6.53, 5.22, 38.56], [-5.33, -1.0, 37.43], [-4.14, 7.3, 36.17], [-6.53, 5.23, 35.05], [-5.33, -0.99, 33.92], [-2.46, -1.89, 32.63], [-6.37, 5.0, 31.64], [-5.38, -1.03, 31.03], [-3.35, -2.09, 28.97], [-7.06, 4.34, 28.46]], "largest_force_eV_per_A": 0.047}, "run_times": ["structure search with the learned potential PET-MAD and D3 (183 atoms): 394 s on 16 vCPUs (AMD EPYC).", "r²SCAN+rVV10 potentials and edges of a bulk crystal in our DFT code (3 atoms): 3 s on 16 vCPUs (AMD EPYC).", "HSE06 band edges of a bulk crystal in our DFT code (3 atoms): 7 s on 16 vCPUs (Intel Xeon).", "r²SCAN+rVV10 relaxation of a slab in our DFT code, 5 runs (36 to 183 atoms): 36 to 1,063 s each on 16 vCPUs (AMD EPYC, Intel Xeon).", "r²SCAN+rVV10 single point of a slab in our DFT code, 5 runs (36 to 183 atoms): 24 to 490 s each on 16 vCPUs (AMD EPYC)."]}